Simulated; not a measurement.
{"formula": "CrGeSe3", "space_group": "R-3", "property": "orbital make-up of the electronic states", "method": {"name": "r²SCAN+rVV10, with Löwdin's projections of the states", "program": "our DFT code", "known_error": "In our tests on 61 crystals, our DFT code and VASP agreed within 0.05 eV on a centre and 1 point on a share nine times in ten, but another choice of orbitals often changes a share by 10 to 60% of itself, and typically moves a centre by 0.1 eV, or by 0.3 for an early metal's d and 0.7 for a metal's p."}, "notes": ["Our DFT code projects the states on free atoms' orbitals, made orthogonal by Löwdin's method, and our own script averages over energy, so counts and shares are approximate.", "A shell's centre is the mean energy of the middle 80% of its filled states, over all its element's atoms, and its marks are the means around their 10% and 90% points. Its count includes its share of the bonds, so a formally empty shell has one too.", "Energies are from the valence-band top, and states are counted down to −17 eV. A shell may have gaps between its marks, so its centre is a mean and needn't be a level. Weight in a distant band can pull a mark far out, and the centre too.", "The shares of the highest filled and the lowest empty state are means over any states that are degenerate with them. Those within 0.3 eV can differ, since a flatter band nearby can outweigh that state.", "The rest of the states lies in shells that aren't named, such as most elements' outer s, or in no orbital, as between the atoms. Most metals' empty p shells aren't projected on, so their neighbours' counts and shares take in part of that weight.", "These states are calculated without spin–orbit coupling, which would split Se 4p.", "The remaining notes are on the crystal's structure and ground state.", "Without a U, the gap in r²SCAN+rVV10 of a compound with moments on an open d shell can be several times too narrow.", "r²SCAN+rVV10 can choose the wrong magnetic order, or give one to a crystal that really has none."], "structure": {"cell": {"a": 6.327, "c": 19.471}, "sites": [["Cr", "6c", 0, 0, 0.1661], ["Ge", "6c", 0, 0, 0.4401], ["Se", "18f", 0.0022, 0.3693, 0.4169]], "relaxed_in": "r²SCAN+rVV10", "starting_structure": "a guess, made by putting other elements into another crystal's structure, and relaxing or resizing it with learned potentials"}, "values": {"filled_shells": {"Cr 3d": {"electrons_per_atom": 4.7, "centre_eV": -1.84, "lower_mark_eV": -4.1, "upper_mark_eV": -0.7}, "Ge 4s": {"electrons_per_atom": 1.3, "centre_eV": -9.12, "lower_mark_eV": -14.0, "upper_mark_eV": -4.6}, "Ge 4p": {"electrons_per_atom": 2.4, "centre_eV": null, "lower_mark_eV": null, "upper_mark_eV": -0.9}, "Se 4p": {"electrons_per_atom": 4.4, "centre_eV": -2.54, "lower_mark_eV": -5.1, "upper_mark_eV": -0.6}}, "shares_within_0.3_eV_of_the_valence_band_top_percent": {"Se 4p": 68, "Cr 3d": 17, "Ge 4p": 9, "Ge 4s": 1, "the rest": 4}, "shares_within_0.3_eV_of_the_conduction_band_bottom_percent": {"Cr 3d": 48, "Se 4p": 24, "Ge 4p": 14, "Ge 4s": 6, "the rest": 8}, "shares_of_the_highest_filled_state_percent": {"Se 4p": 64, "Cr 3d": 20, "Ge 4p": 10, "Ge 4s": 1, "the rest": 5}, "shares_of_the_lowest_empty_state_percent": {"Cr 3d": 53, "Se 4p": 26, "Ge 4p": 8, "Ge 4s": 4, "the rest": 10}, "other_spins_edge_below_the_valence_band_top_eV": 0.1, "other_spins_edge_above_the_conduction_band_bottom_eV": 0.13, "top_and_bottom_have_opposite_spins": false}, "ground_state": {"method": "r²SCAN+rVV10", "program": "our DFT code", "energy_above_hull_meV_per_atom": 0, "magnetic_order": "ferromagnetic"}, "notes_on_the_results": {"notes": ["Part of Ge 4p lies far down, among the s bands, which pull its lower mark down to −12.9 eV, and can pull its centre too, which comes out at −4.92 eV, so neither is given as a value."]}, "run_times": {"this_property": ["Our DFT code, r²SCAN+rVV10 single point with density of states (10 atoms, 5×5×5 k-mesh, 11×11×11 k-mesh for the density of states, spin-polarised): 59 s on 16 vCPUs (AMD EPYC)."]}}